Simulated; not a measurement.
{"material": "Cmcm YGe(010) on P6₃/m Si₃N₄(10-10)", "family": "metals on semiconductors and insulators", "design": {"substrate": "Si3N4", "film": "YGe", "fit": 1}, "method": "One abrupt interface between two stoichiometric slabs in vacuum, at 0 K, with the film strained to the substrate. Indices are on the axes of each space group's standard setting. Each crystal was relaxed beforehand in r²SCAN+rVV10 in VASP. The learned potential PET-MAD ranked its faces and endings, and with D3 chose the arrangement, and but for magnetic metals and some other magnets set the film's thinning and inner displacements and each slab's far face, which DFT holds as they are. r²SCAN+rVV10 in our DFT code (PAW, 480 eV, dipole correction) relaxed up to 6 Å on each side of the interface, and the same atoms of each slab alone, for up to three pairs of endings. The values are those of the pair with the highest work of separation less the cost of its two cuts, which is the potential's less what the bare slabs gain in DFT. Band edges are those of the unstrained bulk crystals in HSE06, plus any spin–orbit shift from r²SCAN in VASP, lined up by the atoms' potentials in each slab's middle, and followed to the interface along any field there.", "check_against_measurements": {"summary": "The barriers were compared with published measurements on 249 pairs, whatever face was measured and with a pair's two barriers related by its measured gap, and were 0.45 eV off for electrons and 0.53 for holes (root mean square), with the largest misses on wide gaps. Their differences between two substrates under one metal beat predicting none, though for electrons only narrowly without the gaps of over 5 eV, but those between two metals on one substrate didn't: they were 0.44 eV off against 0.38, though 70% of those measured at 0.2 eV or more had the right sign. The works were compared with those of 62 pairs, mostly from liquid drops on ceramics or glass and then raised by 28% (the median by which the solid metals' calculated surface energies exceed their liquids' measured surface tensions), and were 0.76 J/m² too high on average, most of all on nitrides, SiC and diamond, and their differences were worse than predicting none (1.04 against 0.54 J/m²). The dipole is unchecked. Where two metals' barriers were calculated to differ by 0.65 eV or more, the measured difference was typically a third of that, so a ranking of metals is the calculation's, and may not hold in real contacts. The 25 electron barriers that were calculated at 0.6 eV or less, with 1.5 eV or more for holes, were 0.5 eV too low on average. About a fifth of the library was added after this comparison: most of its magnets, ordered alloys and semimetals, every crystal of over 24 atoms, and those with Pr, Nd or a noble gas. Eleven electron barriers with those metals, seven of them Cr's, were then 0.77 eV off, or 0.43 without Cr on BN, which was 2.2 eV too low. Three more were stopped unfinished.", "properties": {"electron barrier": {"bar": "missed, with an error in a change of substrate of 0.63 eV, against a bar of 0.40 and 1.31 for predicting no change", "least_change_taken_as_resolved": "0.65 eV"}, "hole barrier": {"bar": "missed, with an error in a change of substrate of 0.80 eV, against a bar of 0.40 and 1.71 for predicting no change", "least_change_taken_as_resolved": "0.8 eV"}}, "failed": {"a barrier's change between two metals on one substrate": "an error of 0.44 eV, against a bar of 0.40 and 0.38 for predicting no change", "work of separation": "an error in a change of 1.04 J/m², against a bar of 0.45 and 0.54 for predicting no change"}}, "known_limit": "Against measurements of liquid metals on crystals with a gap, this method's works of separation did worse than predicting no change. They are those of ideal, clean faces, and can be many times the measured ones, above all on diamond, SiC and nitrides.", "warnings": ["Nothing tests how far the two crystals would react in time, or whether this interface could be grown. Other faces, endings or oxygen contents can give very different values."], "caution": "Some of these results are doubtful; see the notes after them.", "substrate": {"formula": "Si3N4", "space_group": "P6_3/m", "lattice_lengths_A": [7.597, 7.597, 2.903], "face": "(10-10)", "cells_in_the_ending": 1, "outer_planes_before_relaxing": "Si, N₃ at 0.6 Å, Si at 1.1 Å, Si at 1.5 Å", "on_the_relaxed_bare_face": "each element's outermost atom lies at a depth of 0.0 Å for N and 0.5 Å for Si", "hse06_gap_eV": 5.79, "r2scan_rvv10_gap_without_spin_orbit_coupling_eV": 4.97, "spin_orbit_coupling_included": false, "bare_ionisation_energy_eV": 8.12, "bare_electron_affinity_eV": 2.33}, "film": {"formula": "YGe", "space_group": "Cmcm", "lattice_lengths_A": [4.276, 10.685, 3.942], "face": "(010)", "cells_in_the_ending": 1, "outer_planes_before_relaxing": "Y, Ge at 0.6 Å, Ge at 2.4 Å, Y at 3.0 Å", "on_the_relaxed_bare_face": "each element's outermost atom lies at a depth of 0.0 Å for Y and 0.4 Å for Ge", "note": "The lattice lengths are the unstrained crystal's, and the bare levels the strained film's.", "bare_work_function_eV": 2.58}, "fit": "4 cells of YGe(010) on 3 of Si₃N₄(10-10), with [001] along [1-210], in 66.2 Å² and 174 atoms; the film is strained by +1.8% and −3.6% in the plane and +0.4% along its normal", "values": {"electron_barrier_eV": 3.39, "hole_barrier_eV": 2.4, "work_of_separation_J_per_m2": 2.46, "shortest_distance_across_A": 2.27, "interface_dipole_eV": -3.14}, "standard_errors": {}, "definitions": {"electron_barrier_eV": "The substrate's conduction edge less the Fermi level.", "hole_barrier_eV": "The Fermi level less the substrate's valence edge.", "work_of_separation_J_per_m2": "The energy to part the interface into two relaxed slabs, with the film still strained.", "shortest_distance_across_A": "The shortest distance between an atom of the substrate and one of the film.", "interface_dipole_eV": "How far joining raises the film's levels against the substrate's, from where a common vacuum level puts them."}, "search": ["the learned potential PET-MAD, with D3's dispersion, relaxed 32 placings of 2 pairs of endings, and has a work of separation of 2.60 J/m² for this one", "Si₃N₄ ends, before relaxing and in one cell of its face, in Si, N₃ at 0.6 Å, Si at 1.1 Å, Si at 1.5 Å", "YGe ends, before relaxing and in one cell of its face, in Y, Ge at 0.6 Å, Ge at 2.4 Å, Y at 3.0 Å"], "other_endings": ["in the same DFT with YGe ending in Ge, Y at 0.6 Å, Y at 3.0 Å, which ranks 0.20 J/m² behind: electron barrier 3.65 eV, hole barrier 2.14 eV, dipole −1.68 eV and work of separation 2.23 J/m², with a bare work function of 4.31 eV for YGe and Y–N nearest across (its joined cell's furthest atom, of Y, moved 1.69 Å; less sure, for a field in a slab, states deep in a bare slab's gap and a rearranged joined cell)"], "bonding": "shortest distance across 2.27 Å (Y–N, the film's atom first); contacts within 1.17 times their covalent radii and 0.7 Å of both atoms' shortest: Y–N 10.6 per nm² at 2.27–2.84 Å, Ge–Si 3.0 per nm² at 2.62–2.63 Å, Y–Si 7.6 per nm² at 2.70–3.19 Å", "structure": {"cell_A": [[0.0, 7.597, 0.0], [-8.708, 0.0, 0.0], [0.0, 0.0, 48.0]], "symbols": "Si N N N Si Si N N Si Si N N N Si Si N N N Si Si N N Si Si N N N Si Si N N N Si Si N N Si Si N N N Si Si N N N Si Si N N Si Si N N N Si Si N N N Si Si N N Si Si N N N Si Si N N N Si Si N N Si Si N N N Si Si N N N Si Si N N Si Si N N N Si Si N N N Si Si N N Si Si N N N Si Si N N N Si Si N N Si Si N N N Si Y Ge Ge Y Y Ge Ge Y Y Ge Ge Y Y Ge Ge Y Y Ge Ge Y Y Ge Ge Y Y Ge Ge Y Y Ge Ge Y Y Ge Ge Y Y Ge Ge Y Y Ge Ge Y Y Ge Ge Y", "substrate_atoms": 126, "positions_from_the_learned_potential_A": [[-5.08, 7.37, 7.37], [-3.63, 3.79, 7.19], [-3.63, 6.57, 7.3], [-5.08, 1.39, 7.49], [-3.63, 2.33, 7.89], [-3.63, 5.01, 8.26], [-5.08, 5.27, 9.21], [-3.63, 2.35, 9.65], [-5.08, 2.41, 10.59], [-5.08, 5.4, 10.95], [-3.63, 6.23, 11.39], [-5.08, 1.01, 11.61], [-5.08, 3.8, 11.62], [-3.63, 0.22, 12.1], [-5.08, 3.58, 13.34], [-3.63, 7.6, 13.82], [-3.63, 2.78, 13.84], [-5.08, 5.17, 14.04], [-3.63, 6.0, 14.49], [-3.63, 1.38, 14.86], [-5.08, 1.41, 15.81], [-3.63, 6.19, 16.21], [-5.08, 6.22, 17.16], [-5.08, 1.59, 17.53], [-3.63, 2.43, 17.98], [-5.08, 4.82, 18.18], [-5.08, 0.0, 18.2], [-3.63, 4.01, 18.68], [-5.08, 7.38, 19.92], [-3.63, 3.83, 20.4], [-3.63, 6.59, 20.47], [-5.08, 1.39, 20.55], [-3.63, 2.21, 20.99], [-3.63, 5.18, 21.5], [-5.08, 5.2, 22.47], [-3.63, 2.36, 22.7], [-5.09, 2.34, 23.61], [-5.09, 5.09, 24.23], [-3.63, 5.93, 24.81], [-5.09, 0.78, 24.4], [-5.05, 3.51, 24.82], [-3.63, 0.08, 24.99], [-2.18, 7.37, 7.37], [-0.72, 3.79, 7.19], [-0.73, 6.57, 7.3], [-2.18, 1.39, 7.49], [-0.73, 2.33, 7.89], [-0.73, 5.01, 8.26], [-2.18, 5.27, 9.21], [-0.73, 2.35, 9.65], [-2.18, 2.41, 10.59], [-2.18, 5.4, 10.95], [-0.73, 6.23, 11.39], [-2.18, 1.01, 11.61], [-2.18, 3.8, 11.62], [-0.73, 0.22, 12.1], [-2.18, 3.58, 13.34], [-0.73, 7.6, 13.82], [-0.73, 2.78, 13.84], [-2.18, 5.17, 14.04], [-0.73, 6.0, 14.49], [-0.73, 1.38, 14.86], [-2.18, 1.41, 15.81], [-0.73, 6.19, 16.21], [-2.18, 6.22, 17.16], [-2.18, 1.59, 17.53], [-0.73, 2.43, 17.98], [-2.18, 4.82, 18.18], [-2.18, 0.0, 18.2], [-0.73, 4.01, 18.68], [-2.18, 7.38, 19.92], [-0.73, 3.82, 20.4], [-0.73, 6.59, 20.46], [-2.17, 1.39, 20.56], [-0.72, 2.21, 21.0], [-0.73, 5.18, 21.47], [-2.17, 5.2, 22.48], [-0.7, 2.36, 22.71], [-2.16, 2.34, 23.61], [-2.16, 5.09, 24.23], [-0.7, 5.98, 24.75], [-2.16, 0.77, 24.39], [-2.2, 3.51, 24.83], [-0.76, 0.09, 25.1], [-7.98, 7.37, 7.37], [-6.53, 3.79, 7.19], [-6.53, 6.57, 7.3], [-7.98, 1.39, 7.49], [-6.53, 2.33, 7.89], [-6.53, 5.01, 8.26], [-7.98, 5.27, 9.21], [-6.53, 2.35, 9.65], [-7.98, 2.41, 10.59], [-7.98, 5.4, 10.95], [-6.53, 6.23, 11.39], [-7.98, 1.01, 11.61], [-7.98, 3.8, 11.62], [-6.53, 0.22, 12.1], [-7.98, 3.58, 13.34], [-6.53, 7.6, 13.82], [-6.53, 2.78, 13.84], [-7.98, 5.17, 14.04], [-6.53, 6.0, 14.49], [-6.53, 1.38, 14.86], [-7.98, 1.41, 15.81], [-6.53, 6.19, 16.21], [-7.98, 6.22, 17.16], [-7.98, 1.59, 17.53], [-6.53, 2.43, 17.98], [-7.98, 4.82, 18.18], [-7.98, 0.0, 18.2], [-6.53, 4.01, 18.68], [-7.98, 7.38, 19.92], [-6.53, 3.82, 20.4], [-6.53, 6.59, 20.46], [-7.98, 1.39, 20.55], [-6.53, 2.21, 21.0], [-6.52, 5.18, 21.47], [-7.98, 5.21, 22.43], [-6.55, 2.36, 22.71], [-7.98, 2.37, 23.66], [-7.98, 5.15, 24.15], [-6.56, 5.99, 24.75], [-7.98, 0.89, 24.66], [-7.98, 3.6, 24.81], [-6.49, 0.09, 25.12], [-3.66, 4.49, 40.81], [-1.48, 6.39, 40.36], [-1.49, 4.49, 38.53], [-3.66, 6.38, 37.93], [-1.49, 4.48, 35.56], [-8.02, 6.38, 34.98], [-3.66, 4.48, 33.17], [-1.49, 6.38, 32.58], [-8.02, 4.46, 30.21], [-1.47, 6.4, 29.59], [-1.48, 4.41, 27.99], [-3.65, 6.33, 27.36], [-8.02, 4.49, 40.81], [-5.84, 6.39, 40.36], [-5.84, 4.49, 38.53], [-8.01, 6.38, 37.93], [-5.84, 4.48, 35.56], [-3.66, 6.38, 34.98], [-8.02, 4.48, 33.17], [-5.84, 6.38, 32.58], [-3.66, 4.43, 30.18], [-5.85, 6.39, 29.57], [-5.83, 4.4, 27.98], [-8.02, 6.2, 27.2], [-3.66, 0.69, 40.81], [-1.48, 2.59, 40.36], [-1.49, 0.69, 38.53], [-3.66, 2.59, 37.93], [-1.49, 0.69, 35.56], [-8.02, 2.59, 34.98], [-3.66, 0.69, 33.17], [-1.49, 2.59, 32.58], [-8.01, 0.69, 30.13], [-1.45, 2.58, 29.71], [-1.46, 0.67, 27.63], [-3.64, 2.77, 26.49], [-8.02, 0.69, 40.81], [-5.84, 2.59, 40.36], [-5.84, 0.69, 38.53], [-8.01, 2.59, 37.93], [-5.84, 0.69, 35.56], [-3.66, 2.59, 34.98], [-8.02, 0.69, 33.17], [-5.84, 2.59, 32.58], [-3.67, 0.73, 30.14], [-5.88, 2.59, 29.72], [-5.85, 0.67, 27.64], [-8.01, 2.57, 26.84]], "relaxed_positions_A": [[-5.08, 7.37, 7.37], [-3.63, 3.79, 7.19], [-3.63, 6.57, 7.3], [-5.08, 1.39, 7.49], [-3.63, 2.33, 7.89], [-3.63, 5.01, 8.26], [-5.08, 5.27, 9.21], [-3.63, 2.35, 9.65], [-5.08, 2.41, 10.59], [-5.08, 5.4, 10.95], [-3.63, 6.23, 11.39], [-5.08, 1.01, 11.61], [-5.08, 3.8, 11.62], [-3.63, 0.22, 12.1], [-5.08, 3.58, 13.34], [-3.63, 7.6, 13.82], [-3.63, 2.78, 13.84], [-5.08, 5.17, 14.04], [-3.63, 6.0, 14.49], [-3.63, 1.38, 14.86], [-5.08, 1.41, 15.81], [-3.63, 6.19, 16.21], [-5.08, 6.22, 17.16], [-5.08, 1.59, 17.53], [-3.63, 2.43, 17.98], [-5.08, 4.82, 18.18], [-5.08, 0.0, 18.2], [-3.63, 4.01, 18.68], [-5.08, 7.38, 19.92], [-3.63, 3.83, 20.4], [-3.63, 6.59, 20.46], [-5.09, 1.39, 20.55], [-3.63, 2.21, 21.0], [-3.63, 5.18, 21.5], [-5.09, 5.21, 22.47], [-3.63, 2.34, 22.7], [-5.09, 2.34, 23.63], [-5.09, 5.12, 24.24], [-3.63, 5.94, 24.8], [-5.08, 0.8, 24.46], [-5.05, 3.54, 24.81], [-3.63, 0.08, 25.11], [-2.18, 7.37, 7.37], [-0.72, 3.79, 7.19], [-0.73, 6.57, 7.3], [-2.18, 1.39, 7.49], [-0.73, 2.33, 7.89], [-0.73, 5.01, 8.26], [-2.18, 5.27, 9.21], [-0.73, 2.35, 9.65], [-2.18, 2.41, 10.59], [-2.18, 5.4, 10.95], [-0.73, 6.23, 11.39], [-2.18, 1.01, 11.61], [-2.18, 3.8, 11.62], [-0.73, 0.22, 12.1], [-2.18, 3.58, 13.34], [-0.73, 7.6, 13.82], [-0.73, 2.78, 13.84], [-2.18, 5.17, 14.04], [-0.73, 6.0, 14.49], [-0.73, 1.38, 14.86], [-2.18, 1.41, 15.81], [-0.73, 6.19, 16.21], [-2.18, 6.22, 17.16], [-2.18, 1.59, 17.53], [-0.73, 2.43, 17.98], [-2.18, 4.82, 18.18], [-2.18, 0.0, 18.2], [-0.73, 4.01, 18.68], [-2.18, 7.38, 19.92], [-0.73, 3.82, 20.4], [-0.73, 6.59, 20.45], [-2.17, 1.39, 20.55], [-0.72, 2.21, 21.01], [-0.73, 5.19, 21.48], [-2.17, 5.21, 22.47], [-0.71, 2.34, 22.72], [-2.17, 2.34, 23.63], [-2.17, 5.12, 24.24], [-0.7, 6.02, 24.77], [-2.18, 0.8, 24.46], [-2.21, 3.53, 24.82], [-0.78, 0.12, 25.2], [-7.98, 7.37, 7.37], [-6.53, 3.79, 7.19], [-6.53, 6.57, 7.3], [-7.98, 1.39, 7.49], [-6.53, 2.33, 7.89], [-6.53, 5.01, 8.26], [-7.98, 5.27, 9.21], [-6.53, 2.35, 9.65], [-7.98, 2.41, 10.59], [-7.98, 5.4, 10.95], [-6.53, 6.23, 11.39], [-7.98, 1.01, 11.61], [-7.98, 3.8, 11.62], [-6.53, 0.22, 12.1], [-7.98, 3.58, 13.34], [-6.53, 7.6, 13.82], [-6.53, 2.78, 13.84], [-7.98, 5.17, 14.04], [-6.53, 6.0, 14.49], [-6.53, 1.38, 14.86], [-7.98, 1.41, 15.81], [-6.53, 6.19, 16.21], [-7.98, 6.22, 17.16], [-7.98, 1.59, 17.53], [-6.53, 2.43, 17.98], [-7.98, 4.82, 18.18], [-7.98, 0.0, 18.2], [-6.53, 4.01, 18.68], [-7.98, 7.38, 19.92], [-6.53, 3.82, 20.4], [-6.53, 6.59, 20.45], [-7.98, 1.39, 20.54], [-6.54, 2.21, 21.01], [-6.52, 5.19, 21.48], [-7.98, 5.22, 22.43], [-6.55, 2.34, 22.72], [-7.98, 2.39, 23.68], [-7.98, 5.19, 24.17], [-6.56, 6.02, 24.77], [-7.98, 0.94, 24.74], [-7.98, 3.64, 24.81], [-6.48, 0.12, 25.2], [-3.64, 4.4, 40.83], [-1.47, 6.29, 40.37], [-1.47, 4.39, 38.54], [-3.64, 6.29, 37.94], [-1.47, 4.39, 35.57], [-8.0, 6.29, 34.99], [-3.64, 4.39, 33.18], [-1.47, 6.29, 32.6], [-8.0, 4.36, 30.22], [-1.45, 6.28, 29.62], [-1.47, 4.3, 27.97], [-3.64, 6.29, 27.43], [-8.0, 4.4, 40.83], [-5.82, 6.29, 40.37], [-5.82, 4.39, 38.54], [-8.0, 6.29, 37.94], [-5.82, 4.39, 35.57], [-3.64, 6.29, 34.99], [-8.0, 4.39, 33.18], [-5.82, 6.29, 32.6], [-3.64, 4.34, 30.18], [-5.84, 6.28, 29.61], [-5.81, 4.3, 27.97], [-8.0, 6.1, 27.22], [-3.64, 0.6, 40.83], [-1.47, 2.5, 40.37], [-1.47, 0.6, 38.54], [-3.64, 2.49, 37.94], [-1.47, 0.59, 35.57], [-8.0, 2.49, 34.99], [-3.64, 0.59, 33.18], [-1.47, 2.49, 32.6], [-8.0, 0.59, 30.14], [-1.44, 2.5, 29.72], [-1.41, 0.59, 27.71], [-3.64, 2.76, 26.48], [-8.0, 0.6, 40.83], [-5.82, 2.5, 40.37], [-5.82, 0.6, 38.54], [-8.0, 2.49, 37.94], [-5.82, 0.59, 35.57], [-3.64, 2.49, 34.99], [-8.0, 0.59, 33.18], [-5.82, 2.49, 32.6], [-3.65, 0.62, 30.19], [-5.85, 2.5, 29.73], [-5.87, 0.6, 27.71], [-8.0, 2.58, 26.82]], "largest_force_eV_per_A": 0.048}, "notes_on_the_results": {"warnings": ["Alone, the slab of Si₃N₄ has states deep in its gap, as a face that isn't fully reconstructed does. Its bare levels, the dipole and the work may therefore be far from a real surface's, and so may the line-up where the crystals hardly bond."]}, "run_times": ["structure search with the learned potential PET-MAD and D3 (174 atoms): 692 s on 16 vCPUs (AMD EPYC).", "r²SCAN+rVV10 potentials and edges of a bulk crystal in our DFT code (14 atoms): 7 s on 16 vCPUs (AMD EPYC).", "HSE06 band edges of a bulk crystal in our DFT code (14 atoms): 12 s on 16 vCPUs (AMD EPYC).", "r²SCAN+rVV10 relaxation of a slab in our DFT code, 4 runs (48 to 174 atoms): 43 to 366 s each on 16 vCPUs (Intel Xeon).", "r²SCAN+rVV10 single point of a slab in our DFT code, 4 runs (48 to 174 atoms): 38 to 323 s each on 16 vCPUs (AMD EPYC, Intel Xeon).", "r²SCAN+rVV10 relaxation of a slab in our DFT code (48 atoms): 88 s on 16 vCPUs (Intel Xeon).", "r²SCAN+rVV10 single point of a slab in our DFT code (48 atoms): 86 s on 16 vCPUs (AMD EPYC)."]}